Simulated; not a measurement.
{"material": "Pnma YScO₃(100) on F-43m GaN(110)", "family": "junctions of semiconductors and insulators", "design": {"substrate": "GaN F-43m", "film": "YScO3", "fit": 1}, "method": "One abrupt interface between two stoichiometric slabs in vacuum, at 0 K, with the film strained to the substrate. Each crystal was relaxed beforehand in r²SCAN+rVV10 in VASP. The learned potential PET-MAD ranked its faces and endings, and with D3 chose the arrangement, and but for a ferromagnet set the film's thinning and inner displacements and each slab's far face, which DFT holds as they are. r²SCAN+rVV10 in our DFT code (PAW, 480 eV, dipole correction) relaxed up to 6 Å on each side of the interface, and the same atoms of each slab alone, for up to three pairs of endings. The values are those of the pair with the highest work of separation less what its two cuts cost in the potential. Band edges are those of the unstrained bulk crystals in HSE06, plus any spin–orbit shift from r²SCAN in VASP, lined up by the atoms' potentials in each slab's middle, and followed to the interface along any field there.", "check_against_measurements": {"summary": "The valence offsets were compared with published measurements on 103 pairs, whatever face was measured, and the conduction offsets on 40, many of them derived from measured gaps. They were 0.91 and 0.93 eV off (root mean square). Half of the valence offsets were within 0.38 eV, but 19 missed by over 1 eV, and the worst by 3.9 eV. Sorted afterwards, those with a face that is said to be made neutral by a partly filled plane, or with a warning of a field, did no better than predicting no change, and those with a gap of over 6 eV were about 1.2 eV off. The work and the dipole are unchecked. About a fifth of the library was added after this comparison: most of its magnets, ordered alloys and semimetals, every crystal of over 24 atoms, and those with Pr, Nd or a noble gas.", "properties": {"valence offset": {"bar": "missed, with a mean error in a change of 0.92 eV, against a bar of 0.35 and 1.76 for predicting no change", "least_change_taken_as_resolved": "0.95 eV"}, "conduction offset": {"bar": "missed, with a mean error in a change of 0.70 eV, against a bar of 0.35 and 1.42 for predicting no change", "least_change_taken_as_resolved": "0.95 eV"}}}, "known_limit": "Our DFT code often warns that a k-mesh, which is shifted off Γ, lacks the crystal's symmetry. For 107 bulk crystals with that warning, the HSE06 gaps were within 0.1 eV of VASP's. Its effect on the slabs is untested.", "warnings": ["Nothing tests whether the two crystals would react, or whether this interface could be grown. Other faces, endings or oxygen contents can give very different values."], "caution": "Some of these results are doubtful; see the notes after them.", "substrate": {"formula": "GaN", "space_group": "F-43m", "lattice_lengths_A": [4.497, 4.497, 4.497], "face": "(110)", "cells_in_the_ending": 1, "outer_planes_before_relaxing": "GaN, GaN at 1.6 Å", "hse06_gap_eV": 3.0, "spin_orbit_coupling_included": true, "bare_ionisation_energy_eV": 6.66, "bare_electron_affinity_eV": 3.66}, "film": {"formula": "YScO3", "space_group": "Pnma", "lattice_lengths_A": [5.715, 7.888, 5.417], "face": "(100)", "cells_in_the_ending": 1, "outer_planes_before_relaxing": "O₂, YO at 0.8 Å, Sc₂ at 1.1 Å, YO at 1.4 Å", "hse06_gap_eV": 6.3, "spin_orbit_coupling_included": true, "bare_ionisation_energy_eV": 7.12, "bare_electron_affinity_eV": 0.82}, "fit": "1 cell of YScO₃(100) on 3 of GaN(110), with [001] along [1-1-2], in 42.9 Å² and 142 atoms; the film is strained by +1.7% and −1.3% in the plane and +0.0% along its normal", "values": {"valence_offset_eV": -1.53, "conduction_offset_eV": 1.77, "work_of_separation_J_per_m2": 2.18, "shortest_distance_across_A": 1.85, "interface_dipole_eV": -1.07, "alignment": "straddling (type I), with the lower conduction edge in GaN and the higher valence edge in GaN"}, "standard_errors": {}, "definitions": {"valence_offset_eV": "The film's valence edge less the substrate's.", "conduction_offset_eV": "The film's conduction edge less the substrate's.", "work_of_separation_J_per_m2": "The energy to part the interface into two relaxed slabs, with the film still strained.", "shortest_distance_across_A": "The shortest distance between an atom of the substrate and one of the film.", "interface_dipole_eV": "How far joining raises the film's levels against the substrate's, from where a common vacuum level puts them."}, "search": ["the learned potential PET-MAD, with D3's dispersion, relaxed 32 placings, and has a work of separation of 2.21 J/m² for this one", "GaN ends, before relaxing and in one cell of its face, in GaN, GaN at 1.6 Å", "YScO₃ ends, before relaxing and in one cell of its face, in O₂, YO at 0.8 Å, Sc₂ at 1.1 Å, YO at 1.4 Å"], "other_endings": [], "bonding": "shortest distance across 1.85 Å (O–Ga, the film's atom first); contacts within 1.17 times their covalent radii and 0.7 Å of both atoms' shortest: O–Ga 7.0 per nm² at 1.85–2.01 Å, Sc–N 4.7 per nm² at 2.28–2.33 Å, Y–N 2.3 per nm² at 2.33 Å", "structure": {"cell_A": [[3.18, 4.497, 0.0], [-6.359, 4.497, 0.0], [0.0, 0.0, 51.2]], "symbols": "Ga N Ga N Ga N Ga N Ga N Ga N Ga N Ga N Ga N Ga N Ga N Ga N Ga N Ga N Ga N Ga N Ga N Ga N Ga N Ga N Ga N Ga N Ga N Ga N Ga N Ga N Ga N Ga N Ga N Ga N Ga N Ga N Ga N Ga N Ga N Ga N O O Y O Sc Sc O Y O O O O Y O Sc Sc O Y O O O O Y O Sc Sc O Y O O O O Y O Sc Sc O Y O O O O Y O Sc Sc O Y O O O O Y O Sc Sc O Y O O O O Y O Sc Sc O Y O O", "substrate_atoms": 72, "positions_from_the_learned_potential_A": [[-1.59, 6.96, 7.02], [-3.18, 3.36, 6.79], [-3.18, 4.51, 8.35], [-1.59, 5.61, 8.39], [-1.59, 6.75, 10.0], [-3.18, 7.88, 9.97], [-3.18, 4.5, 11.57], [-1.59, 5.62, 11.57], [-1.59, 6.74, 13.16], [-3.18, 7.87, 13.16], [-0.0, 4.5, 14.75], [-1.59, 5.62, 14.75], [-1.59, 6.74, 16.34], [-3.18, 3.37, 16.34], [-3.18, 4.5, 17.93], [-1.59, 5.62, 17.93], [-1.59, 6.75, 19.52], [-3.18, 7.87, 19.51], [-3.18, 4.49, 21.08], [-1.59, 5.63, 21.11], [-1.57, 6.74, 22.73], [-3.16, 7.86, 22.68], [-3.18, 4.59, 24.13], [-1.6, 5.65, 24.37], [1.59, 2.47, 7.02], [-3.18, 7.86, 6.79], [0.0, 0.02, 8.35], [-4.77, 5.61, 8.39], [1.59, 2.26, 10.0], [0.0, 3.38, 9.97], [0.0, 0.0, 11.57], [-4.77, 5.62, 11.57], [1.59, 2.25, 13.16], [0.0, 3.37, 13.16], [-3.18, 4.5, 14.75], [-4.77, 5.62, 14.75], [1.59, 2.25, 16.34], [-3.18, 7.87, 16.34], [0.0, 0.0, 17.93], [-4.77, 5.62, 17.93], [-4.77, 6.74, 19.51], [-0.0, 3.36, 19.49], [-6.35, 4.5, 21.09], [-4.76, 5.62, 21.09], [1.58, 2.28, 22.68], [-0.03, 3.35, 22.61], [0.03, 0.08, 24.15], [-4.76, 5.66, 24.22], [-1.59, 2.47, 7.02], [0.0, 3.36, 6.79], [0.0, 4.51, 8.35], [1.59, 5.61, 8.39], [-1.59, 2.26, 10.0], [-3.18, 3.38, 9.97], [-0.0, 4.5, 11.57], [-1.59, 1.12, 11.57], [-1.59, 2.25, 13.16], [-3.18, 3.37, 13.16], [3.18, 4.5, 14.75], [1.59, 5.62, 14.75], [-1.59, 2.25, 16.34], [-0.0, 3.37, 16.34], [-0.0, 4.5, 17.93], [-1.59, 1.12, 17.93], [-1.59, 2.24, 19.52], [-3.18, 3.37, 19.5], [-0.01, 4.5, 21.06], [1.58, 5.61, 21.11], [-1.6, 2.22, 22.75], [-3.17, 3.36, 22.66], [-0.04, 4.53, 24.09], [1.58, 5.56, 24.34], [0.46, 3.03, 44.41], [-2.95, 5.44, 44.4], [-1.62, 3.7, 43.72], [-2.93, 8.6, 43.99], [-1.88, 6.91, 43.55], [1.49, 4.53, 43.55], [-0.39, 5.44, 43.38], [-4.91, 5.8, 43.41], [-1.18, 1.85, 42.47], [-3.51, 3.5, 42.47], [1.31, 3.62, 41.8], [-2.67, 6.44, 41.8], [-0.01, 5.99, 41.14], [-5.28, 5.27, 41.14], [-3.3, 4.73, 40.77], [-0.09, 2.46, 40.77], [-1.28, 4.19, 40.53], [-3.32, 8.04, 40.39], [-1.48, 1.42, 39.64], [-3.81, 3.07, 39.63], [0.94, 3.06, 39.01], [-3.08, 5.9, 39.01], [-1.73, 3.56, 38.27], [-2.85, 8.71, 38.25], [-1.68, 7.0, 37.92], [1.51, 4.75, 37.92], [-0.5, 5.29, 37.59], [-4.8, 5.94, 37.56], [-1.11, 1.95, 36.82], [-3.46, 3.61, 36.82], [1.31, 3.61, 36.15], [-2.71, 6.44, 36.16], [-0.03, 5.94, 35.41], [-5.27, 5.29, 35.39], [-3.27, 4.75, 35.06], [-0.09, 2.5, 35.06], [-1.27, 4.21, 34.73], [-3.32, 8.05, 34.71], [-1.48, 1.4, 33.97], [-3.83, 3.05, 33.97], [0.94, 3.06, 33.3], [-3.08, 5.9, 33.3], [-1.73, 3.56, 32.56], [-2.85, 8.71, 32.53], [-1.68, 7.0, 32.2], [1.51, 4.75, 32.2], [-0.5, 5.29, 31.87], [-4.8, 5.94, 31.85], [-1.11, 1.95, 31.11], [-3.46, 3.61, 31.11], [1.43, 3.48, 30.58], [-2.56, 6.38, 30.4], [-0.31, 5.99, 29.56], [-5.27, 5.35, 29.69], [-3.33, 4.74, 29.35], [-0.02, 2.57, 29.45], [-1.39, 4.07, 29.14], [-3.21, 8.01, 29.05], [-0.79, 1.65, 27.71], [-4.2, 3.22, 28.34], [1.29, 3.36, 27.94], [-3.07, 5.89, 27.55], [-1.55, 3.71, 26.91], [-3.0, 8.47, 26.06], [-1.55, 6.9, 26.34], [1.42, 4.82, 26.48], [-0.3, 5.55, 27.18], [-5.05, 6.07, 26.49], [0.17, 3.38, 25.58], [-3.31, 3.61, 25.69]], "relaxed_positions_A": [[-1.59, 6.96, 7.02], [-3.18, 3.36, 6.79], [-3.18, 4.51, 8.35], [-1.59, 5.61, 8.39], [-1.59, 6.75, 10.0], [-3.18, 7.88, 9.97], [-3.18, 4.5, 11.57], [-1.59, 5.62, 11.57], [-1.59, 6.74, 13.16], [-3.18, 7.87, 13.16], [0.0, 4.5, 14.75], [-1.59, 5.62, 14.75], [-1.59, 6.74, 16.34], [-3.18, 3.37, 16.34], [-3.18, 4.5, 17.93], [-1.59, 5.62, 17.93], [-1.59, 6.74, 19.52], [-3.18, 7.87, 19.51], [-3.18, 4.49, 21.08], [-1.59, 5.63, 21.12], [-1.58, 6.74, 22.74], [-3.16, 7.86, 22.68], [-3.19, 4.6, 24.13], [-1.6, 5.65, 24.38], [1.59, 2.47, 7.02], [-3.18, 7.86, 6.79], [0.0, 0.02, 8.35], [-4.77, 5.61, 8.39], [1.59, 2.26, 10.0], [0.0, 3.38, 9.97], [0.0, 0.0, 11.57], [-4.77, 5.62, 11.57], [1.59, 2.25, 13.16], [0.0, 3.37, 13.16], [-3.18, 4.5, 14.75], [-4.77, 5.62, 14.75], [1.59, 2.25, 16.34], [-3.18, 7.87, 16.34], [0.0, 0.0, 17.93], [-4.77, 5.62, 17.93], [-4.77, 6.74, 19.51], [-0.0, 3.36, 19.49], [-6.35, 4.5, 21.09], [-4.76, 5.62, 21.09], [1.58, 2.27, 22.68], [-0.03, 3.35, 22.61], [0.03, 0.08, 24.15], [-4.76, 5.67, 24.23], [-1.59, 2.47, 7.02], [0.0, 3.36, 6.79], [0.0, 4.51, 8.35], [1.59, 5.61, 8.39], [-1.59, 2.26, 10.0], [-3.18, 3.38, 9.97], [0.0, 4.5, 11.57], [-1.59, 1.12, 11.57], [-1.59, 2.25, 13.16], [-3.18, 3.37, 13.16], [3.18, 4.5, 14.75], [1.59, 5.62, 14.75], [-1.59, 2.25, 16.34], [0.0, 3.37, 16.34], [0.0, 4.5, 17.93], [-1.59, 1.12, 17.93], [-1.59, 2.24, 19.52], [-3.18, 3.37, 19.51], [-0.01, 4.5, 21.06], [1.59, 5.61, 21.12], [-1.6, 2.22, 22.76], [-3.17, 3.36, 22.66], [-0.04, 4.53, 24.1], [1.57, 5.56, 24.34], [0.46, 3.04, 44.42], [-2.95, 5.45, 44.41], [-1.62, 3.71, 43.73], [-2.93, 8.61, 44.0], [-1.88, 6.92, 43.56], [1.49, 4.53, 43.56], [-0.39, 5.45, 43.39], [-4.91, 5.8, 43.42], [-1.18, 1.86, 42.48], [-3.51, 3.51, 42.48], [1.31, 3.63, 41.81], [-2.67, 6.44, 41.8], [-0.0, 5.99, 41.14], [-5.28, 5.28, 41.15], [-3.3, 4.74, 40.78], [-0.09, 2.47, 40.78], [-1.28, 4.19, 40.53], [-3.32, 8.05, 40.4], [-1.48, 1.43, 39.64], [-3.81, 3.08, 39.64], [0.94, 3.06, 39.02], [-3.07, 5.9, 39.02], [-1.73, 3.57, 38.28], [-2.85, 8.71, 38.25], [-1.68, 7.0, 37.93], [1.51, 4.76, 37.93], [-0.5, 5.29, 37.6], [-4.8, 5.95, 37.57], [-1.11, 1.95, 36.83], [-3.46, 3.61, 36.83], [1.31, 3.61, 36.16], [-2.71, 6.45, 36.17], [-0.03, 5.95, 35.42], [-5.27, 5.29, 35.4], [-3.27, 4.76, 35.07], [-0.09, 2.51, 35.07], [-1.26, 4.22, 34.74], [-3.32, 8.06, 34.72], [-1.48, 1.4, 33.98], [-3.83, 3.06, 33.97], [0.94, 3.06, 33.31], [-3.07, 5.9, 33.31], [-1.73, 3.57, 32.56], [-2.85, 8.71, 32.54], [-1.68, 7.0, 32.21], [1.51, 4.76, 32.21], [-0.5, 5.29, 31.88], [-4.8, 5.95, 31.86], [-1.11, 1.95, 31.12], [-3.46, 3.61, 31.12], [1.43, 3.49, 30.58], [-2.56, 6.39, 30.4], [-0.3, 6.0, 29.58], [-5.27, 5.35, 29.69], [-3.33, 4.75, 29.35], [-0.01, 2.58, 29.45], [-1.39, 4.08, 29.15], [-3.21, 8.02, 29.05], [-0.79, 1.65, 27.72], [-4.2, 3.23, 28.34], [1.29, 3.36, 27.94], [-3.07, 5.9, 27.56], [-1.56, 3.72, 26.92], [-3.01, 8.46, 26.06], [-1.55, 6.9, 26.34], [1.42, 4.82, 26.49], [-0.3, 5.56, 27.2], [-5.05, 6.08, 26.5], [0.17, 3.38, 25.59], [-3.31, 3.62, 25.7]], "largest_force_eV_per_A": 0.015}, "notes_on_the_results": {"warnings": ["The interface has rearranged, moving an atom of O in YScO₃ by 1.9 Å. The work includes that, and another search could end elsewhere."]}, "run_times": ["structure search with the learned potential PET-MAD and D3 (142 atoms): 365 s on 16 vCPUs (AMD EPYC).", "r²SCAN+rVV10 potentials and edges of a bulk crystal in our DFT code, 2 runs (2 to 20 atoms): 6 to 13 s each on 16 vCPUs (AMD EPYC).", "HSE06 band edges of a bulk crystal in our DFT code (2 atoms): 4 s on 16 vCPUs (AMD EPYC).", "HSE06 band edges of a bulk crystal in our DFT code (20 atoms): 14 s on 60 vCPUs (AMD EPYC).", "r²SCAN+rVV10 relaxation of a slab in our DFT code, 3 runs (70 to 142 atoms): 69 to 143 s each on 16 vCPUs (AMD EPYC, Intel Xeon).", "r²SCAN+rVV10 single point of a slab in our DFT code, 3 runs (70 to 142 atoms): 33 to 182 s each on 16 vCPUs (AMD EPYC, Intel Xeon)."]}